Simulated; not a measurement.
{"material": "amorphous Al₄₅La₄₄Si₁₁ oxide", "family": "silicate, aluminate and oxynitride glasses", "design": {"Al": 45, "Mg": 0, "Sr": 0, "La": 44, "Y": 0, "Sc": 0, "Ta": 0, "Ti": 0, "nitrogen": 0}, "nominal_atomic_percent": {"Al": 17.61, "La": 17.22, "Si": 4.3, "O": 60.86}, "method": "One small cell of this glass, which a learned potential quenched from the melt. r²SCAN in the DFT code relaxed the atoms without spin, in a cell whose volume the potential had set, and HSE06 was run on the result. A gap lies between a cell's highest filled and lowest empty levels at Γ, so tail and defect states count. The formation energy is from the elements' crystals and O₂ and N₂ molecules, with no correction. The quench is many orders of magnitude faster than any real melt's, and the glass has no hydrogen or pores, so a deposited film may be denser or lighter. This composition may crystallise or unmix when it is really melted.", "check_against_measurements": "None of these values has been checked against measurements.", "atoms_in_the_cell": {"Al": 14, "La": 14, "O": 50, "Si": 4}, "shows_crystalline_order": false, "formation_energy_ev_per_atom": -3.387, "r2scan_gap_ev": 4.52, "hse06_gap_ev": 5.603, "relaxation": {"converged": true, "steps": 7, "energy_change_ev": -0.132, "largest_force_left_ev_per_angstrom": 0.039}, "structure_from_the_learned_potential": {"cubic_cell_side_angstrom": 10.563, "positions_angstrom": {"Al": [[8.547, 8.05, 1.473], [2.831, 5.008, 3.078], [8.001, 3.816, 10.144], [4.622, 6.037, 8.856], [1.98, 10.297, 1.168], [0.56, 3.489, 9.593], [3.351, 8.058, 3.085], [1.684, 1.26, 4.429], [1.511, 6.513, 5.471], [10.332, 5.842, 2.813], [0.359, 6.459, 8.06], [7.701, 5.642, 8.515], [0.864, 9.547, 6.899], [10.253, 9.219, 9.854]], "La": [[8.393, 7.574, 5.879], [4.005, 9.748, 5.79], [9.635, 3.304, 6.305], [6.603, 9.822, 3.367], [6.186, 1.822, 7.534], [5.198, 2.539, 4.1], [0.346, 9.026, 3.581], [2.678, 3.652, 6.919], [10.288, 2.238, 1.964], [6.361, 8.913, 9.639], [5.172, 5.917, 5.674], [2.002, 6.676, 0.285], [5.782, 5.734, 1.278], [3.809, 2.612, 0.391]], "O": [[0.622, 7.787, 9.4], [0.909, 7.758, 6.768], [8.655, 8.824, 10.453], [2.316, 10.098, 7.812], [6.205, 6.42, 8.027], [6.773, 7.873, 1.489], [0.368, 10.225, 0.555], [4.397, 7.341, 10.02], [5.779, 0.595, 5.378], [3.147, 0.088, 10.415], [6.321, 4.89, 3.486], [8.052, 5.287, 5.399], [7.73, 2.871, 4.477], [1.68, 0.693, 2.689], [10.022, 7.092, 1.64], [3.69, 1.85, 8.526], [2.765, 5.186, 4.826], [7.688, 9.341, 7.646], [5.176, 3.574, 6.281], [4.816, 10.153, 8.211], [3.841, 3.732, 2.462], [0.649, 2.833, 7.964], [3.718, 6.459, 2.447], [6.198, 7.977, 5.224], [1.501, 10.289, 5.335], [9.03, 4.652, 2.952], [1.556, 2.736, 0.287], [3.619, 5.826, 7.449], [8.686, 8.791, 3.14], [6.803, 3.121, 0.666], [2.586, 7.807, 4.66], [9.653, 9.686, 5.92], [9.593, 3.273, 10.478], [10.206, 10.074, 8.255], [4.412, 9.356, 3.44], [7.668, 5.554, 10.287], [2.204, 8.665, 1.871], [0.097, 6.734, 4.314], [6.57, 0.776, 10.089], [8.479, 1.298, 7.126], [5.579, 1.206, 1.978], [0.8, 5.29, 6.621], [8.192, 1.057, 1.774], [9.12, 6.405, 7.857], [0.934, 5.215, 9.331], [7.722, 3.836, 8.361], [0.316, 2.351, 4.466], [3.144, 1.876, 5.136], [4.452, 4.685, 10.004], [1.275, 5.115, 2.267]], "Si": [[8.894, 10.323, 7.255], [7.798, 4.42, 4.028], [6.856, 1.488, 0.97], [3.408, 0.239, 8.781]]}}, "structure_relaxed_by_dft": {"cubic_cell_side_angstrom": 10.563, "positions_angstrom": {"Al": [[8.554, 8.02, 1.439], [2.828, 4.999, 3.086], [8.001, 3.822, 10.169], [4.647, 6.014, 8.837], [1.97, 10.302, 1.152], [0.578, 3.491, 9.592], [3.369, 8.062, 3.089], [1.673, 1.292, 4.407], [1.501, 6.52, 5.46], [10.318, 5.824, 2.812], [0.38, 6.462, 8.064], [7.705, 5.632, 8.531], [0.8, 9.592, 6.879], [10.243, 9.216, 9.843]], "La": [[8.516, 7.518, 5.89], [3.905, 9.868, 5.779], [9.611, 3.306, 6.341], [6.663, 9.783, 3.488], [6.147, 1.816, 7.582], [5.206, 2.543, 4.103], [0.358, 9.014, 3.54], [2.691, 3.694, 6.929], [10.295, 2.287, 1.963], [6.343, 8.919, 9.658], [5.249, 5.934, 5.672], [1.947, 6.654, 0.323], [5.755, 5.736, 1.275], [3.846, 2.602, 0.391]], "O": [[0.647, 7.793, 9.393], [0.839, 7.796, 6.737], [8.65, 8.787, 10.419], [2.237, 10.177, 7.804], [6.228, 6.392, 7.988], [6.778, 7.863, 1.486], [0.357, 10.19, 0.568], [4.493, 7.267, 10.066], [5.775, 0.595, 5.426], [3.129, 0.101, 10.406], [6.314, 4.865, 3.511], [8.051, 5.238, 5.418], [7.737, 2.844, 4.455], [1.679, 0.722, 2.662], [10.045, 7.059, 1.608], [3.671, 1.859, 8.524], [2.759, 5.188, 4.826], [7.632, 9.351, 7.639], [5.157, 3.562, 6.303], [4.739, 10.127, 8.201], [3.849, 3.742, 2.445], [0.638, 2.843, 7.958], [3.701, 6.46, 2.45], [6.392, 7.913, 5.146], [1.436, 10.316, 5.304], [9.009, 4.651, 2.957], [1.575, 2.75, 0.291], [3.638, 5.899, 7.422], [8.734, 8.803, 3.074], [6.81, 3.109, 0.68], [2.534, 7.825, 4.629], [9.59, 9.742, 5.899], [9.615, 3.343, 10.494], [10.154, 10.065, 8.246], [4.443, 9.331, 3.5], [7.632, 5.555, 10.302], [2.225, 8.68, 1.872], [0.059, 6.717, 4.311], [6.513, 0.779, 10.125], [8.446, 1.315, 7.147], [5.648, 1.193, 2.051], [0.81, 5.312, 6.627], [8.265, 1.072, 1.721], [9.14, 6.375, 7.896], [1.001, 5.213, 9.311], [7.737, 3.829, 8.385], [0.342, 2.41, 4.455], [3.161, 1.797, 5.136], [4.478, 4.617, 9.928], [1.26, 5.089, 2.284]], "Si": [[8.84, 10.332, 7.252], [7.789, 4.395, 4.037], [6.88, 1.477, 0.999], [3.36, 0.259, 8.772]]}}, "run_times": ["a learned potential's quench at 7 K/ps in LAMMPS, 4 melts to a run, 4 runs (399 to 401 atoms): 2,563 to 3,088 s each on 4 vCPUs (AMD EPYC).", "a learned potential's quench of 6 small cells in LAMMPS (79 atoms): 198 s on 4 vCPUs (AMD EPYC).", "r²SCAN relaxation, 6 runs (79 to 82 atoms): 49 to 69 s each on 16 vCPUs (Intel Xeon).", "r²SCAN single point, 6 runs (79 to 82 atoms): 9 to 24 s each on 16 vCPUs (Intel Xeon).", "HSE06 single point, 6 runs (79 to 82 atoms): 21 to 37 s each on 16 vCPUs (Intel Xeon)."]}